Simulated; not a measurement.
{"what": "One H atom of 25 eV hits bare amorphous Al₂O₃, along the normal, as an ion from a plasma would", "aimed_at": "point 1 of an evenly scattered sequence", "series": "Other records change one of the energy, the projectile, the angle, the aim and the surface.", "method": "Born–Oppenheimer dynamics on r²SCAN forces from plane-wave PAW DFT in VASP, at a cutoff of 400 eV, with the PAW files Al_GW, O_GW_new and H_GW, the Γ point, Gaussian smearing of 0.08 eV and no dipole correction. Our script moved the atoms by velocity Verlet, with a varying time step. The slab was relaxed in r²SCAN, to forces of 0.03 eV/Å, and starts at rest, with no thermal or zero-point motion. The H arrives as a neutral atom with 25 eV far from the surface, and stands for an ion that has been neutralised on its way in. It starts spin-polarised, and the total spin is free to change. The atoms at the slab's back are on weak springs, with friction and a mass of at least 16 daltons, so that they take up the shock as a deep solid would. Atoms over 6.0 Å to the side of the first contact have a weaker friction, which takes up what would have spread sideways, unless the projectile has touched them or they're off their sites. Spin-polarised states are tried as atoms come loose. They're also tried every 70 steps while a bond is broken. From 12 fs on, up to 32 more trials come every four steps while a recoil of B, C, N, O, S, Se, Mo or W that has been torn from its bonds has no moment, or has come back with a high spin (when a lower one is tried), and up to 20 of them every ten steps while a bond is broken and there's no spin. A torn recoil counts as loose. If a trial's state is lower, and the atom or group that gains the moment is loose, that gets the difference back as motion, having been pulled back by too high a state. Otherwise the difference is lost. Whatever comes clear of the slab is taken out of the cell, and its energy is corrected for the rest of its way by calculating it and the slab apart. The run ends 60 fs after the last atom had 1 eV or was on its way out, or at a limit of time or steps. It goes on for up to 510 fs after the hardest collision while a halogen, or a projectile heavier than He, is driven in and most of the energy is potential, since it may then rebound. If a bond has changed, an atom other than H is over 2 Å from its place, or the slab has gained or lost an atom, it's then relaxed with its back held, which is a sudden quench.", "surface": "The slab was cut from a glass that the learned potential PET-MAD-S 1.6 quenched from the melt, and that r²SCAN+rVV10 relaxed to zero stress. Its lower part is held, and carries three split water molecules. That potential placed the water, and annealed the slab, and r²SCAN+rVV10 then chose among several forms. This is one patch of 1.1 nm² of one glass, whose sites differ from each other and from other patches'. For this impact it was repeated sideways, to 2 times the area. The cell is Al₇₂O₁₁₄H₁₂, over 222 Å², and 10.1 Å thick. Here only 60 atoms count as its back, and the rest are free.", "known_errors": "This is one trajectory, and no yield or mean. The first collision changes smoothly with the aim and the energy, but what leaves and what damage stays can change wholly with a shift of a few tenths of an Å, as a real surface's vibrations would bring. The surface is undamaged, where one under a plasma is soon disordered. The electrons stay in their ground state, so an ion's neutralisation energy and any heating of the electrons are left out. Along the part of its path that lies no more than 1 Å outside the slab, Lindhard and Scharff's formula puts the projectile's loss to them at 4.1 eV (16% of its energy), which is only a rough guide for so slow an atom, and ignores the slab's gap, which should lessen it. The usual cells' sizes and frictions were tested with the learned potential NEP89 and a ZBL repulsion, on 780 impacts of Ar at 25 to 75 eV on 13 surfaces, against cells of about 800 to 1,500 atoms, which for the amorphous ones were wider but no deeper. The projectile's fate was the same in 97%, and the energy that it kept differed by a mean 0.4% of the impact's. Where either cell lost an atom off its top, both lost as many in about 70%. The counts of broken bonds differed by 28% of their mean. This sort of impact hasn't been checked against measurements.", "depths": "Depths count down from the host's top, which is the highest atom of its own elements in the slab at rest, outside any loose molecule, and are negative above that. Bonds are judged by distance.", "first_atoms_near_the_line_of_flight_in_r²SCAN": [{"atom": "O", "depth_Å": 0.64, "off_the_line_by_Å": 0.79, "bonded_to": "3 Al", "its_shortest_bond_Å": 1.7, "Bader_charge_e": -1.64}, {"atom": "Al", "depth_Å": 1.16, "off_the_line_by_Å": 0.88, "bonded_to": "4 O", "its_shortest_bond_Å": 1.69, "Bader_charge_e": 2.46}, {"atom": "O", "depth_Å": 1.85, "off_the_line_by_Å": 1.96, "bonded_to": "3 Al", "its_shortest_bond_Å": 1.75, "Bader_charge_e": -1.66}, {"atom": "O", "depth_Å": 2.64, "off_the_line_by_Å": 1.13, "bonded_to": "3 Al", "its_shortest_bond_Å": 1.78, "Bader_charge_e": -1.68}], "the_hardest_collision": {"about": "The step with the greatest force on the projectile, before anything had left. Its potential energy counts from the slab at rest and the projectile far away, and is a single point in each method on r²SCAN's structures.", "fs": 13.4, "depth_Å": 5.1, "nearest_atom": "Al", "distance_Å": 0.95, "r²SCAN_force_eV_per_Å": 33.4, "the_projectile's_kinetic_energy_eV": 12.93, "potential_energy_eV": {"r²SCAN": 11.39, "r²SCAN+rVV10": 11.34, "PBEsol": 10.78, "RPBE": 11.36}, "the_methods'_spread": "0.61 eV, which is 2% of the impact's energy"}, "starting_structure": {"about": "36 atoms at and beneath the first contact, relaxed in r²SCAN. All places are in Cartesian Å, with x and y from the aim, and z from the host's top. The line of flight crosses x = y = 0 at z = 2.01.", "cell": [[10.29, 10.699, 0.0], [-10.437, 10.699, 0.0], [0.0, 0.0, 24.1]], "r²SCAN_gap_on_these_k-points_eV": 4.3, "atoms": ["O 0.27 3.35 0.00", "Al 1.85 3.52 -0.49", "O 0.19 0.77 -0.64", "O 0.17 -2.50 -0.84", "Al -0.78 2.26 -0.93", "Al 0.23 -0.84 -1.16", "O -2.41 1.19 -1.18", "O -2.06 3.61 -1.22", "O 4.82 0.41 -1.23", "O 2.57 2.11 -1.27", "O -2.15 -4.29 -1.46", "O -3.50 -1.66 -1.58", "Al 4.25 1.92 -1.69", "Al -3.38 2.59 -1.72", "O 1.86 -0.60 -1.85", "Al -0.64 -3.52 -1.92", "Al 1.38 1.15 -2.18", "Al -2.57 -0.20 -2.24", "O 2.71 -3.84 -2.51", "Al 2.47 -2.09 -2.54", "O 0.04 2.35 -2.57", "O -0.90 -0.68 -2.64", "O 4.22 -1.97 -2.85", "O -3.92 0.02 -3.39", "O -3.30 2.49 -3.44", "O 1.99 3.90 -3.51", "O -1.23 -3.11 -3.60", "O 1.29 -2.09 -3.89", "Al -0.39 -1.63 -4.06", "O 1.67 1.14 -4.08", "Al 0.45 2.56 -4.30", "O -1.22 2.08 -4.96", "Al 2.84 0.54 -5.31", "O -0.87 -0.90 -5.54", "O 2.68 -1.15 -5.85", "Al -1.61 0.70 -5.96"]}, "run_times": ["r²SCAN relaxation in VASP (198 atoms): 1,789 s on 32 vCPUs (AMD EPYC).", "single points of a free atom or molecule in VASP, in several spin states (r²SCAN) (1 atoms): 30 s on 16 vCPUs (AMD EPYC).", "a leg of a r²SCAN trajectory in VASP, 5 runs (199 atoms): 2,075 to 7,355 s each on 32 vCPUs (AMD EPYC, Intel Xeon).", "single points in VASP (r²SCAN, r²SCAN+rVV10, PBEsol, RPBE), 2 runs (198 to 199 atoms): 528 to 621 s each on 32 vCPUs (AMD EPYC, Intel Xeon).", "single points of a free atom or molecule in VASP, in several spin states (r²SCAN, r²SCAN+rVV10, PBEsol, RPBE) (1 atoms): 65 s on 16 vCPUs (AMD EPYC).", "r²SCAN single point in VASP, with Bader's charges by critic2 (198 atoms): 412 s on 32 vCPUs (AMD EPYC)."]}